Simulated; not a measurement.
{"property": "ideal shear strength", "host": "GaSb", "host_structure": "zinc-blende", "load": "shear on (0 0 1) along [1 1 0]", "series": ["Ideal strengths of zinc-blende GaSb", "The ideal strength of zinc-blende crystals in shear on (0 0 1) along [1 1 0]"], "definition": "The crystal's (0 0 1) planes, whose normal is z, are sheared evenly towards [1 1 0], which is x, with its atoms and the other five stresses relaxed. The ideal strength is the first peak of the true stress against the engineering strain, along a path that keeps the cell's periodicity and the symmetry that the load leaves. It is an upper bound for a crystal with no defects, and real ones usually fail far below it.", "method": "r²SCAN, PBEsol and RPBE each relaxed the crystal and followed its own path, in VASP 6.6.1 (a patched build), in a cell of 2 atoms with 4,096 k-points and Gaussian smearing of 0.1 eV. All values are from plane waves to 600 eV and the PAW datasets Ga_h and Sb_d_GW. Stresses were corrected for the basis's Pulay stress. An optimiser of ours relaxed whatever the load's symmetry leaves free, until what was left should change the stress by about 1% or 0.02 GPa, though a point, even the peak, can be some 6% high where the crystal is about to give way. The highest point was then nudged, within that symmetry, and relaxed again more tightly. A fall of under 2% or 0.03 GPa isn't counted as a peak. The peak is the highest calculated point, so its strain can be off by half a step, and its stress can be about 2% low. HSE06 is a single point at r²SCAN's peak, on 125 k-points. Its stress is the slope of its energy along that path, with r²SCAN's change to the finer mesh added, so it only estimates its own peak. The runs had no spin, and at the highest stress a start from parallel moments found no lower state. r²SCAN's path was tested near its highest stress, and further back if it was unstable there. The test took the phonons by finite displacements (Phonopy), at the 4 wavevectors of a supercell of 8 atoms with 144 k-points, and long waves in every direction from the elastic constants under that stress. It misses instabilities at other wavevectors, and any that has healed by that strain. Wavevectors are in the conventional cell's reciprocal vectors. Gaps are those on the k-mesh. There is no spin–orbit coupling, zero-point motion or temperature.", "known_errors": "On the cases calculated so far, the main method missed its check against published measurements, most of them taken from abstracts or at second hand: a crystal's lowest limit in shear differed from the stress at an indenter's first pop-in by 38% (1.9 GPa) at the median of 22 crystals, and was the higher in 12, and the order was right in 83% of the pairs whose measurements differ by over 30%. In a sample of cases, a finer k-mesh with less smearing moved most peaks by under 1%, but several metals' by up to 7%. Where a curve pauses, the mesh can also decide whether that pause counts as the first peak, and so change the value severalfold. Single points in a second code, our DFT code, on the same structures gave most peak stresses within 2%, and all over 1 GPa within 6%. Where PBEsol's peak was estimated in the same way as HSE06's, as a test, it missed that functional's own by 1% at the median, but by over 10% in a few cases.", "peak_stress_GPa": {"r2SCAN": 8.02, "PBEsol": 6.56, "RPBE": 6.24, "HSE06": 8.79}, "agreement": "The methods span 2.55 GPa, or 34% of their mean size.", "strain_at_the_peak_percent": {"r2SCAN": 28.0, "PBEsol": 24.5, "RPBE": 28.0}, "how_the_path_ends": {"r2SCAN, PBEsol and RPBE": "The stress passes through a smooth peak."}, "earlier_instability": "In r²SCAN no tested phonon or long wave is clearly unstable at a strain of 24.5%, where the stress is 96% of its highest.", "peak_stress_over_modulus_under_this_load_r2SCAN": 0.185, "unstrained_crystal": {"space_group": "F-43m (216)", "conventional_cell_to_which_the_indices_refer": {"r2SCAN": {"a_ang": 6.135}, "PBEsol": {"a_ang": 6.113}, "RPBE": {"a_ang": 6.283}}, "modulus_under_this_load_from_the_elastic_constants_r2SCAN_GPa": 43, "the_same_from_a_parabola_through_the_path's_first_three_points_r2SCAN_GPa": 43, "structure_r2SCAN": {"cell_ang": [[2.169, 2.169, 3.068], [2.169, -2.169, 3.068], [4.338, 0.0, 0.0]], "atoms_ang": ["Ga 0.000 0.000 0.000", "Sb 2.169 0.000 1.534"]}}, "path_r2SCAN": {"columns": ["strain_percent", "stress_GPa", "energy_meV_per_atom", "volume_change_percent", "strain_along_z_percent", "the_Ga–Sb_bond_that_stretches_most_ang", "gap_eV"], "rows": ["0.0 | 0.0 | 0.0 | 0.0 | 0.0 | 2.657 | 0.38", "1.4 | 0.61 | 0.8 | 0.0 | 0.0 | 2.665 | 0.33", "3.5 | 1.51 | 4.8 | 0.0 | 0.1 | 2.677 | 0.26", "7.0 | 2.98 | 19.0 | 0.1 | 0.5 | 2.7 | 0.0", "10.5 | 4.28 | 42.0 | 0.2 | 1.0 | 2.724 | 0.0", "14.0 | 5.37 | 73.0 | 0.4 | 1.7 | 2.749 | 0.0", "17.5 | 6.34 | 110.3 | 0.5 | 2.5 | 2.777 | 0.0", "21.0 | 7.18 | 153.7 | 0.7 | 3.4 | 2.809 | 0.0", "24.5 | 7.71 | 201.2 | 0.8 | 4.3 | 2.843 | 0.0", "28.0 | 8.02 | 251.1 | 0.9 | 5.2 | 2.882 | 0.0", "31.5 | 7.89 | 301.8 | 0.6 | 6.1 | 2.914 | 0.0", "35.0 | 7.13 | 350.4 | -1.1 | 6.6 | 2.905 | 0.0"]}, "tests_of_stability_r2SCAN": {"columns": ["strain_percent", "lowest_phonon", "stiffness_of_the_softest_long_wave_GPa"], "rows": ["24.5 | 1.49 THz at q = (1, 0, 0) | 9.5"]}, "path_PBEsol_strain_percent_and_stress_GPa": "0.0 0.0; 1.4 0.56; 3.5 1.37; 7.0 2.66; 10.5 3.8; 14.0 4.77; 17.5 5.63; 21.0 6.26; 24.5 6.56; 28.0 6.35", "path_RPBE_strain_percent_and_stress_GPa": "0.0 0.0; 1.4 0.48; 3.5 1.21; 7.0 2.35; 10.5 3.37; 14.0 4.23; 17.5 5.04; 21.0 5.62; 24.5 6.01; 28.0 6.24; 31.5 6.11", "at_the_highest_stress_r2SCAN": {"space_group": "Cm (8)", "stresses_xx_yy_zz_yz_xz_xy_GPa_tension_positive": [0.02, -0.01, 0.01, 0.0, 8.02, 0.0], "bonds_in_the_cell_with_their_lengths_unstrained_and_here_ang": ["1 Ga–Sb: 2.66 to 2.88", "2 Ga–Sb: 2.66 to 2.70", "1 Ga–Sb: 2.66 to 2.58"], "structure": {"cell_ang": [[2.946, 2.161, 3.228], [2.946, -2.161, 3.228], [4.174, 0.0, 0.0]], "atoms_ang": ["Ga 0.115 0.000 -0.071", "Sb 2.401 0.000 1.684"]}}, "gaps_there_on_HSE06's_mesh_eV": {"HSE06": 0.0, "r2SCAN": 0.0}, "run_times": ["r²SCAN relaxation of the crystal, in VASP (2 atoms): 235 s on 16 vCPUs (AMD EPYC).", "r²SCAN relaxations along the path, in VASP, 5 runs (2 atoms): 862 to 1,895 s each on 16 vCPUs (AMD EPYC, Intel Xeon).", "r²SCAN single point at the peak, and a trial of moments, in VASP (2 atoms): 1,455 s on 16 vCPUs (AMD EPYC).", "HSE06 single point at the peak, in VASP (2 atoms): 2,252 s on 32 vCPUs (AMD EPYC).", "r²SCAN single point at the peak, in VASP (2 atoms): 42 s on 16 vCPUs (AMD EPYC).", "r²SCAN phonons and stiffness of the unstrained crystal, in VASP (32 atoms): 6,868 s on 32 vCPUs (Intel Xeon).", "r²SCAN phonons and stiffness of the strained crystal, in VASP (8 atoms): 4,506 s on 32 vCPUs (AMD EPYC).", "PBEsol relaxation of the crystal, in VASP (2 atoms): 38 s on 16 vCPUs (AMD EPYC).", "PBEsol relaxations along the path, in VASP (2 atoms): 1,372 s on 16 vCPUs (AMD EPYC).", "RPBE relaxation of the crystal, in VASP (2 atoms): 53 s on 16 vCPUs (AMD EPYC).", "RPBE relaxations along the path, in VASP, 2 runs (2 atoms): 511 to 1,225 s each on 16 vCPUs (AMD EPYC)."]}